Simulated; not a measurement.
{"series": "added HX (6.6 per nm², or 8/5 for each (1×1) cell of the unreconstructed face), on bare α-Al₂O₃(1-102)", "what_changes": "the halogen X", "about": "These values are gathered from the members' own records, and the series may have further members that aren't given here. A pair of members is compared in the methods that have both. The methods disagree on it if two put it in opposite orders, each by more than any stated margin, and it's otherwise too close to tell if one is within that margin. Signs are counted likewise. A percentage is null where the mean size is within the margin. Agreement between methods doesn't show that they're right.", "quantities": [{"quantity": "the mean energy of HX(g) → HX(surface, split or whole), in eV", "methods_and_checks": ["r²SCAN+rVV10, on the lowest structures that a search on learned potentials and DFT's relaxations found. A mean or a change counts from the starting surface. RPBE, rev-vdW-DF2 and HSE06 are single points on the r²SCAN+rVV10 structures and lattice, and of those only rev-vdW-DF2 has dispersion. The cell keeps the untreated lattice, so a modified layer can be strained. Energies have no zero-point, thermal or spin–orbit terms, and none is a barrier. These values haven't been checked against measurements."], "members": [{"member": "F", "note": "The added atoms lie on the surface, and break none of its back bonds. Still whole: 0 of the 8 HF.", "r²SCAN+rVV10": -2.25, "RPBE": -1.61, "rev-vdW-DF2": -2.03, "HSE06": -1.94}, {"member": "Cl", "note": "Back bonds broken in the cell: 4. Added atoms that lie beneath a neighbour, other than H on N, O or a halogen: 0. Atoms other than H, N, O, S and halogens that lie over 1.2 Å from the starting places that they best match: 1 Al (up to 2.6 Å; 1 lifted by over 1.5 Å, and at most 1.9). Still whole: 0 of the 8 HCl. A structure with no broken back bond, and no added atom beneath a neighbour, is within 0.01 eV for each added atom, which is too near to rank.", "r²SCAN+rVV10": -1.78, "RPBE": -1.1, "rev-vdW-DF2": -1.61, "HSE06": -1.47}, {"member": "Br", "note": "Back bonds broken in the cell: 4. Added atoms that lie beneath a neighbour, other than H on N, O or a halogen: 0. Atoms other than H, N, O, S and halogens that lie over 1.2 Å from the starting places that they best match: 1 Al (up to 2.6 Å; 1 lifted by over 1.5 Å, and at most 2.0). Still whole: 0 of the 8 HBr.", "r²SCAN+rVV10": -1.73, "RPBE": -0.99, "rev-vdW-DF2": -1.55, "HSE06": -1.39}], "agreement": {"margin": 0.03, "all methods": {"on_each_member's_sign": {"agree": 3, "disagree": 0}, "on_each_pair's_order": {"agree": 3, "disagree": 0}}, "RPBE against r²SCAN+rVV10": {"on_each_member's_sign": {"agree": 3, "disagree": 0}, "on_each_pair's_order": {"agree": 3, "disagree": 0}, "mean_difference": 0.687, "mean_absolute_difference_as_percent_of_the_mean_size": 35.8, "mean_absolute_difference_in_changes_between_members_as_percent_of_their_mean_size": 19.2}, "rev-vdW-DF2 against r²SCAN+rVV10": {"on_each_member's_sign": {"agree": 3, "disagree": 0}, "on_each_pair's_order": {"agree": 3, "disagree": 0}, "mean_difference": 0.19, "mean_absolute_difference_as_percent_of_the_mean_size": 9.9, "mean_absolute_difference_in_changes_between_members_as_percent_of_their_mean_size": 9.6}, "HSE06 against r²SCAN+rVV10": {"on_each_member's_sign": {"agree": 3, "disagree": 0}, "on_each_pair's_order": {"agree": 3, "disagree": 0}, "mean_difference": 0.32, "mean_absolute_difference_as_percent_of_the_mean_size": 16.7, "mean_absolute_difference_in_changes_between_members_as_percent_of_their_mean_size": 5.8}}}, {"quantity": "the rise of the vacuum level over the slab's inside, in eV", "methods_and_checks": [{"for": ["F"], "about": "r²SCAN+rVV10, on the lowest structures that a search on learned potentials and DFT's relaxations found. A mean or a change counts from the starting surface. RPBE, rev-vdW-DF2 and HSE06 are single points on the r²SCAN+rVV10 structures and lattice, and of those only rev-vdW-DF2 has dispersion. The cell keeps the untreated lattice, so a modified layer can be strained. Energies have no zero-point, thermal or spin–orbit terms, and none is a barrier. These values haven't been checked against measurements."}, {"for": ["Cl", "Br"], "about": "r²SCAN+rVV10, on the lowest structures that a search on learned potentials and DFT's relaxations found. A mean or a change counts from the starting surface. RPBE, rev-vdW-DF2 and HSE06 are single points on the r²SCAN+rVV10 structures and lattice, and of those only rev-vdW-DF2 has dispersion. The cell keeps the untreated lattice, so a modified layer can be strained. Energies have no zero-point, thermal or spin–orbit terms, and none is a barrier. These values haven't been checked against measurements. A rebuilt layer's shift of levels depends on the structure that its search ended in, which all the methods share. In 76 such layers a second search moved it by a mean 22% (0.24 eV) in r²SCAN+rVV10, and by up to 2 eV, with a change of sign. It moved 78 plain overlayers' shifts by a mean 4%, and seven of those by 0.05 to 0.5 eV."}], "members": [{"member": "F", "r²SCAN+rVV10": 2.04, "RPBE": 2.03, "rev-vdW-DF2": 1.93, "HSE06": 2.16}, {"member": "Cl", "r²SCAN+rVV10": 2.05, "RPBE": 2.04, "rev-vdW-DF2": 1.89, "HSE06": 2.14}, {"member": "Br", "r²SCAN+rVV10": 1.88, "RPBE": 1.83, "rev-vdW-DF2": 1.68, "HSE06": 1.95}], "agreement": {"margin": 0.03, "all methods": {"on_each_member's_sign": {"agree": 3, "disagree": 0}, "on_each_pair's_order": {"agree": 2, "disagree": 0, "too_close_to_tell": 1}}, "RPBE against r²SCAN+rVV10": {"on_each_member's_sign": {"agree": 3, "disagree": 0}, "on_each_pair's_order": {"agree": 2, "disagree": 0, "too_close_to_tell": 1}, "mean_difference": -0.0233, "mean_absolute_difference_as_percent_of_the_mean_size": 1.2, "mean_absolute_difference_in_changes_between_members_as_percent_of_their_mean_size": 23.5}, "rev-vdW-DF2 against r²SCAN+rVV10": {"on_each_member's_sign": {"agree": 3, "disagree": 0}, "on_each_pair's_order": {"agree": 2, "disagree": 0, "too_close_to_tell": 1}, "mean_difference": -0.157, "mean_absolute_difference_as_percent_of_the_mean_size": 7.9, "mean_absolute_difference_in_changes_between_members_as_percent_of_their_mean_size": 52.9}, "HSE06 against r²SCAN+rVV10": {"on_each_member's_sign": {"agree": 3, "disagree": 0}, "on_each_pair's_order": {"agree": 2, "disagree": 0, "too_close_to_tell": 1}, "mean_difference": 0.0933, "mean_absolute_difference_as_percent_of_the_mean_size": 4.7, "mean_absolute_difference_in_changes_between_members_as_percent_of_their_mean_size": 29.4}}}, {"quantity": "the energy to take off AlX₃(g), in eV", "methods_and_checks": ["r²SCAN+rVV10. Each value is one local removal from the lowest structure that a search found, with ligands from within 5 Å. What stays behind was only relaxed, so a value is an upper bound, and can jump by several eV between members with the atom that was within reach and how well its hole heals. All the methods share those structures, so their agreement doesn't make such a jump a trend in etching. None has been checked against a measurement. RPBE, rev-vdW-DF2 and HSE06 are single points on the r²SCAN+rVV10 structures and lattice, and of those only rev-vdW-DF2 has dispersion. The cell keeps the untreated lattice, so a modified layer can be strained. Energies have no zero-point, thermal or spin–orbit terms, and none is a barrier."], "members": [{"member": "F", "note": "Bonds cut: 5 Al–O and 2 Al–F. It had 1 of its 3 ligands, and took 2 from other atoms.", "r²SCAN+rVV10": 5.12, "RPBE": 3.12, "rev-vdW-DF2": 4.53, "HSE06": 4.21}, {"member": "Cl", "note": "Bonds cut: 2 Al–O and 2 Al–Cl. It had 2 of its 3 ligands, and took 1 from other atoms.", "r²SCAN+rVV10": 3.78, "RPBE": 1.93, "rev-vdW-DF2": 3.5, "HSE06": 2.79}, {"member": "Br", "note": "Bonds cut: 2 Al–O and 2 Al–Br. It had 2 of its 3 ligands, and took 1 from other atoms.", "r²SCAN+rVV10": 3.17, "RPBE": 0.95, "rev-vdW-DF2": 2.9, "HSE06": 2.0}], "agreement": {"margin": 0.03, "all methods": {"on_each_member's_sign": {"agree": 3, "disagree": 0}, "on_each_pair's_order": {"agree": 3, "disagree": 0}}, "RPBE against r²SCAN+rVV10": {"on_each_member's_sign": {"agree": 3, "disagree": 0}, "on_each_pair's_order": {"agree": 3, "disagree": 0}, "mean_difference": -2.02, "mean_absolute_difference_as_percent_of_the_mean_size": 50.3, "mean_absolute_difference_in_changes_between_members_as_percent_of_their_mean_size": 19.0}, "rev-vdW-DF2 against r²SCAN+rVV10": {"on_each_member's_sign": {"agree": 3, "disagree": 0}, "on_each_pair's_order": {"agree": 3, "disagree": 0}, "mean_difference": -0.38, "mean_absolute_difference_as_percent_of_the_mean_size": 9.4, "mean_absolute_difference_in_changes_between_members_as_percent_of_their_mean_size": 16.4}, "HSE06 against r²SCAN+rVV10": {"on_each_member's_sign": {"agree": 3, "disagree": 0}, "on_each_pair's_order": {"agree": 3, "disagree": 0}, "mean_difference": -1.02, "mean_absolute_difference_as_percent_of_the_mean_size": 25.4, "mean_absolute_difference_in_changes_between_members_as_percent_of_their_mean_size": 13.3}}}, {"quantity": "the energy to take off H₂O(g), in eV", "methods_and_checks": ["r²SCAN+rVV10. Each value is one local removal from the lowest structure that a search found, with ligands from within 5 Å. What stays behind was only relaxed, so a value is an upper bound, and can jump by several eV between members with the atom that was within reach and how well its hole heals. All the methods share those structures, so their agreement doesn't make such a jump a trend in etching. None has been checked against a measurement. RPBE, rev-vdW-DF2 and HSE06 are single points on the r²SCAN+rVV10 structures and lattice, and of those only rev-vdW-DF2 has dispersion. The cell keeps the untreated lattice, so a modified layer can be strained. Energies have no zero-point, thermal or spin–orbit terms, and none is a barrier."], "members": [{"member": "F", "note": "Bonds cut: 3 Al–O and 1 O–H. It had 1 of its 2 ligands, and took 1 from other atoms.", "r²SCAN+rVV10": 2.93, "RPBE": 1.8, "rev-vdW-DF2": 2.62, "HSE06": 2.51}, {"member": "Cl", "note": "Bonds cut: 3 Al–O and 1 O–H. It had 1 of its 2 ligands, and took 1 from other atoms.", "r²SCAN+rVV10": 3.02, "RPBE": 1.6, "rev-vdW-DF2": 2.66, "HSE06": 2.51}, {"member": "Br", "note": "Bonds cut: 3 Al–O and 1 O–H. It had 1 of its 2 ligands, and took 1 from other atoms.", "r²SCAN+rVV10": 2.67, "RPBE": 1.65, "rev-vdW-DF2": 2.4, "HSE06": 2.27}], "agreement": {"margin": 0.03, "all methods": {"on_each_member's_sign": {"agree": 3, "disagree": 0}, "on_each_pair's_order": {"agree": 1, "disagree": 2}}, "RPBE against r²SCAN+rVV10": {"on_each_member's_sign": {"agree": 3, "disagree": 0}, "on_each_pair's_order": {"agree": 1, "disagree": 2}, "mean_difference": -1.19, "mean_absolute_difference_as_percent_of_the_mean_size": 41.4, "mean_absolute_difference_in_changes_between_members_as_percent_of_their_mean_size": 114.3}, "rev-vdW-DF2 against r²SCAN+rVV10": {"on_each_member's_sign": {"agree": 3, "disagree": 0}, "on_each_pair's_order": {"agree": 3, "disagree": 0}, "mean_difference": -0.313, "mean_absolute_difference_as_percent_of_the_mean_size": 10.9, "mean_absolute_difference_in_changes_between_members_as_percent_of_their_mean_size": 25.7}, "HSE06 against r²SCAN+rVV10": {"on_each_member's_sign": {"agree": 3, "disagree": 0}, "on_each_pair's_order": {"agree": 2, "disagree": 0, "too_close_to_tell": 1}, "mean_difference": -0.443, "mean_absolute_difference_as_percent_of_the_mean_size": 15.4, "mean_absolute_difference_in_changes_between_members_as_percent_of_their_mean_size": 31.4}}}]}